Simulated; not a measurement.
{"material": "R-3m Bi₂Te₃(0001) on R-3m SnSb₂Te₄(0001)", "family": "junctions of semiconductors and insulators", "design": {"substrate": "SnSb2Te4", "film": "Bi2Te3", "fit": 1}, "method": "One abrupt interface between two stoichiometric slabs in vacuum, at 0 K, with the film strained to the substrate. Indices are on the axes of each space group's standard setting. Each crystal was relaxed beforehand in r²SCAN+rVV10 in VASP. The learned potential PET-MAD ranked its faces and endings, and with D3 chose the arrangement, and but for magnetic metals and some other magnets set the film's thinning and inner displacements and each slab's far face, which DFT holds as they are. r²SCAN+rVV10 in our DFT code (PAW, 480 eV, dipole correction) relaxed up to 6 Å on each side of the interface, and the same atoms of each slab alone, for up to three pairs of endings. The values are those of the pair with the highest work of separation less the cost of its two cuts, which is the potential's less what the bare slabs gain in DFT. Band edges are those of the unstrained bulk crystals in HSE06, plus any spin–orbit shift, lined up by the atoms' potentials in each slab's middle, and followed to the interface along any field there. The spin–orbit shifts of SnSb₂Te₄ and Bi₂Te₃ are HSE06's own, on that build. They're how far the whole zone's edges move, against the mean potential, when the coupling is turned on.", "check_against_measurements": {"summary": "The valence offsets were compared with published measurements on 103 pairs, whatever face was measured, and the conduction offsets on 40, many of them derived from measured gaps. They were 0.91 and 0.93 eV off (root mean square). Half of the valence offsets were within 0.38 eV, but 19 missed by over 1 eV, and the worst by 3.9 eV. Sorted afterwards, those with a face that is said to be made neutral by a partly filled plane, or with a warning of a field, did no better than predicting no change, and those with a gap of over 6 eV were about 1.2 eV off. The work and the dipole are unchecked. About a fifth of the library was added after this comparison: most of its magnets, ordered alloys and semimetals, every crystal of over 24 atoms, and those with Pr, Nd or a noble gas.", "properties": {"valence offset": {"bar": "missed, with a mean error in a change of 0.92 eV, against a bar of 0.35 and 1.76 for predicting no change", "least_change_taken_as_resolved": "0.95 eV"}, "conduction offset": {"bar": "missed, with a mean error in a change of 0.70 eV, against a bar of 0.35 and 1.42 for predicting no change", "least_change_taken_as_resolved": "0.95 eV"}}}, "known_limit": "Our DFT code often warns that a k-mesh, which is shifted off Γ, lacks the crystal's symmetry. For 107 bulk crystals with that warning, the HSE06 gaps were within 0.1 eV of VASP's. Its effect on the slabs is untested.", "warnings": ["Nothing tests how far the two crystals would react in time, or whether this interface could be grown. Other faces, endings or oxygen contents can give very different values."], "caution": "Some of these results are doubtful; see the notes after them.", "substrate": {"formula": "SnSb2Te4", "space_group": "R-3m", "lattice_lengths_A": [4.333, 4.333, 42.31], "face": "(0001)", "cells_in_the_ending": 1, "outer_planes_before_relaxing": "Te, Sb at 1.7 Å", "on_the_relaxed_bare_face": "each element's outermost atom lies at a depth of 0.0 Å for Te, 1.7 Å for Sb and 5.5 Å for Sn", "hse06_gap_eV": 0.19, "r2scan_rvv10_gap_without_spin_orbit_coupling_eV": 0.43, "spin_orbit_coupling_included": true, "bare_ionisation_energy_eV": 4.78, "bare_electron_affinity_eV": 4.59}, "film": {"formula": "Bi2Te3", "space_group": "R-3m", "lattice_lengths_A": [4.393, 4.393, 31.582], "face": "(0001)", "cells_in_the_ending": 1, "outer_planes_before_relaxing": "Te, Bi at 1.7 Å", "on_the_relaxed_bare_face": "each element's outermost atom lies at a depth of 0.0 Å for Te and 1.7 Å for Bi", "note": "The lattice lengths are the unstrained crystal's, and the bare levels the strained film's.", "hse06_gap_eV": 0.08, "r2scan_rvv10_gap_without_spin_orbit_coupling_eV": 0.72, "spin_orbit_coupling_included": true, "bare_ionisation_energy_eV": 5.28, "bare_electron_affinity_eV": 5.2}, "fit": "1 cell of Bi₂Te₃(0001) on 1 of SnSb₂Te₄(0001), with [11-20] along [1-210], in 16.3 Å² and 29 atoms; the film is strained by −1.4% and −1.4% in the plane and +1.6% along its normal", "values": {"valence_offset_eV": null, "conduction_offset_eV": null, "work_of_separation_J_per_m2": 0.32, "shortest_distance_across_A": 3.89, "interface_dipole_eV": null, "alignment": null}, "standard_errors": {}, "definitions": {"valence_offset_eV": "The film's valence edge less the substrate's.", "conduction_offset_eV": "The film's conduction edge less the substrate's.", "work_of_separation_J_per_m2": "The energy to part the interface into two relaxed slabs, with the film still strained.", "shortest_distance_across_A": "The shortest distance between an atom of the substrate and one of the film.", "interface_dipole_eV": "How far joining raises the film's levels against the substrate's, from where a common vacuum level puts them."}, "search": ["the learned potential PET-MAD, with D3's dispersion, relaxed 32 placings, and has a work of separation of 0.32 J/m² for this one", "SnSb₂Te₄ ends, before relaxing and in one cell of its face, in Te, Sb at 1.7 Å", "Bi₂Te₃ ends, before relaxing and in one cell of its face, in Te, Bi at 1.7 Å"], "other_endings": [], "bonding": "shortest distance across 3.89 Å (Te–Te, the film's atom first); contacts within 1.17 times their covalent radii and 0.7 Å of both atoms' shortest: none", "structure": {"cell_A": [[4.333, 0.0, 0.0], [-2.166, 3.752, 0.0], [0.0, 0.0, 71.68]], "symbols": "Te Sb Te Sn Te Sb Te Te Sb Te Sn Te Sb Te Te Bi Te Bi Te Te Bi Te Bi Te Te Bi Te Bi Te", "substrate_atoms": 14, "positions_from_the_learned_potential_A": [[2.17, 1.25, 7.24], [0.0, 0.01, 8.9], [-0.0, 2.5, 10.88], [2.17, 1.25, 12.76], [0.0, 0.0, 14.64], [-0.0, 2.5, 16.61], [2.17, 1.25, 18.27], [0.0, 0.0, 21.35], [0.0, 2.5, 23.01], [2.17, 1.25, 24.98], [0.0, 0.0, 26.86], [-0.0, 2.5, 28.72], [2.16, 1.24, 30.71], [2.16, 3.75, 32.37], [2.15, 3.75, 64.44], [2.15, 1.25, 62.71], [-0.02, 2.5, 60.62], [2.14, 3.74, 58.55], [2.14, 1.24, 56.8], [-0.02, 2.49, 53.75], [2.14, 3.74, 51.99], [2.14, 1.24, 49.93], [-0.02, 2.49, 47.86], [2.14, 3.74, 46.11], [2.14, 1.24, 43.05], [-0.02, 2.49, 41.3], [2.14, 3.74, 39.23], [2.15, 1.24, 37.16], [-0.02, 2.49, 35.41]], "relaxed_positions_A": [[2.17, 1.25, 7.24], [0.0, 0.01, 8.9], [-0.0, 2.5, 10.88], [2.17, 1.25, 12.76], [0.0, 0.0, 14.64], [0.0, 2.5, 16.61], [2.17, 1.25, 18.27], [0.0, 0.0, 21.35], [0.0, 2.5, 23.01], [2.17, 1.25, 24.98], [0.0, 0.0, 26.86], [0.01, 2.49, 28.75], [2.14, 1.26, 30.72], [2.18, 3.74, 32.39], [2.16, 3.75, 64.43], [2.16, 1.24, 62.69], [-0.01, 2.49, 60.6], [2.15, 3.74, 58.54], [2.15, 1.24, 56.79], [-0.01, 2.49, 53.73], [2.15, 3.74, 51.98], [2.15, 1.24, 49.91], [-0.01, 2.49, 47.84], [2.15, 3.74, 46.09], [2.15, 1.24, 43.03], [-0.01, 2.49, 41.28], [2.15, 3.74, 39.21], [2.15, 1.24, 37.14], [-0.02, 2.49, 35.4]], "largest_force_eV_per_A": 0.031}, "notes_on_the_results": {"warnings": ["Spin–orbit coupling may close or invert SnSb₂Te₄'s gap, so its edges may be out by a few tenths of an eV.", "Spin–orbit coupling may close or invert Bi₂Te₃'s gap, so its edges may be out by a few tenths of an eV.", "The comparison with measurements had no search of the whole zone, and took every spin–orbit shift from r²SCAN, so it doesn't test how the edges of SnSb₂Te₄ and Bi₂Te₃ are found here."], "why_null": "Values of valence_offset_eV, conduction_offset_eV, interface_dipole_eV and alignment that aren't known to be sound are left out."}, "run_times": ["structure search with the learned potential PET-MAD and D3 (29 atoms): 92 s on 16 vCPUs (AMD EPYC).", "r²SCAN+rVV10 potentials and edges of a bulk crystal in our DFT code, 2 runs (5 to 7 atoms): 6 to 7 s each on 16 vCPUs (AMD EPYC).", "HSE06 band edges of a bulk crystal in our DFT code, 2 runs (5 to 7 atoms): 10 to 11 s each on 16 vCPUs (AMD EPYC).", "r²SCAN+rVV10 relaxation of a slab in our DFT code, 3 runs (14 to 29 atoms): 19 to 76 s each on 16 vCPUs (AMD EPYC).", "r²SCAN+rVV10 single point of a slab in our DFT code, 3 runs (14 to 29 atoms): 12 to 32 s each on 16 vCPUs (AMD EPYC).", "HSE06 band edges of SnSb₂Te₄, at listed points and over the zone, in our DFT code (7 atoms): 21 s on 16 vCPUs (AMD EPYC).", "HSE06 band edges of SnSb₂Te₄ over the zone, without and with spin–orbit coupling, each started from r²SCAN, in our DFT code (7 atoms): 97 s on 16 vCPUs (Intel Xeon).", "HSE06 band edges of Bi₂Te₃, at listed points and over the zone, in our DFT code (5 atoms): 14 s on 16 vCPUs (AMD EPYC).", "HSE06 band edges of Bi₂Te₃ over the zone, without and with spin–orbit coupling, each started from r²SCAN, in our DFT code (5 atoms): 174 s on 16 vCPUs (Intel Xeon)."]}